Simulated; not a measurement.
{"reaction": "Ir(Me-amd)(CO)2 + HI → IrI(CO)2 + HMe-amd", "what": "Protolysis in the gas: the I of HI takes the place of Me-amd on Ir, and that leaves with its H.", "abbreviations": {"HMe-amd": "N,N'-dimethylacetamidine, C4H10N2", "Me-amd": "N,N'-dimethylacetamidinate, C4H9N2"}, "about": "One reaction of two uncharged molecules in the gas. The first is a precursor for atomic layer or chemical vapour deposition, a fragment of one or the product of its earlier exchanges, and the other a co-reactant, etchant, by-product or radical that it may meet. Such reactions run where doses overlap, and are only analogues of those on a surface. The reaction was listed by rule, so the same pair may react faster in another way, and its molecules may never have been made. Each is taken as a monomer, though some, such as BH3 and many of Al's, dimerise. Formulas show which atoms are joined, and no multiple bonds.", "method": {"program": "PySCF 2.15.1, in Gaussian basis sets with density fitting. Elements beyond Kr have scalar-relativistic core potentials, and lighter ones no relativity.", "search": "The learned potential OrbMol-v2 searched each molecule's shapes, conformers and spins. It sought the path from random guesses with the bonds half made, and by drawing the free molecules together, and followed each saddle down on both sides. Isomers of one complex are taken to interconvert freely.", "structures": "The lowest few forms of each molecule and the lowest path's saddles were relaxed in ωB97X-D3(BJ), in def2-TZVP with def2-SVP on C and H. So were that path's intermediates, and the reactants' complex and the deepest one where the potential binds them by over 34 kJ/mol, in one whole spin. That functional also gave the harmonic vibrations (by finite differences), the dipoles, the Mayer bond orders and the Hirshfeld charges, whose free atoms are spherical, spin-restricted Hartree–Fock ones.", "energies": "Single points on those structures in def2-TZVPD, with no counterpoise correction. ωB97M-V is the main method, and each molecule has the spin that is lowest in it. Open shells are unrestricted, and so is a singlet saddle, pair's complex or molecule with a partly filled d shell, where ωB97X-D3(BJ) finds that lower. Those states were tested for stability only in that functional, from which the others start. The d⁰ molecules of Cr, Ru and Os were tested too, unless a doubt says otherwise, but are taken as open shells only where all four functionals prefer that by 8 kJ/mol or more, since exact exchange favours it. Other singlet molecules are restricted and untested. r²SCAN has no exact exchange, and usually puts barriers too low. Spin–orbit coupling is left out, but for the levels of free O, OH and halogen atoms, which are from separate first-order PBE0 runs in our DFT code.", "thermal_terms": "Ideal gases at 1 bar, of rigid rotors with unscaled harmonic vibrations, each in one conformer. The entropy of modes under about 100 cm⁻¹ is damped by Grimme's formula. All the methods share these terms.", "rates": "Transition-state theory from the free reactants over each saddle, with Eckart's tunnelling. That is in series with their meeting, as hard spheres 5 Å across, and with the products' parting, by detailed balance with such a meeting (or for a single product, with its falling apart at kT/h). They're forward rates, in the limit of high pressure, with any complex in a steady state. An error of 10 kJ/mol changes one eightfold at 300 °C. The shared entropies' error can be tenfold too, and isn't in the spread."}, "known_errors": ["Against measurements on small molecules, ωB97M-V missed three of our five marks. Its reaction enthalpies are off by 7 kJ/mol on average (8%) in 27 cases with no transition metal, which passed, and by 20 (24%) in 14 with one, which missed. Its 16 rates of abstraction are off threefold on average, which passed. Its 12 other rates are off twentyfold, and their changes between like cases by 106%, which missed. The worst are its only two of transition metals: Ti(NMe2)4 with NH3 is ten million times too slow, for no known reason, and Fe(CO)4 with H2, which changes spin, 20,000 times too fast. Its 20 activation energies are off by 7 kJ/mol (42%), which missed. In that order CCSD(T), which lacks that Ti case, is off by 6%, 16%, elevenfold, eightfold and 21%. Four more cases have no calculated rate. Nearly all the rates are of silanes and germanes, and none is of Mo, W, Ru, Rh or Ir, nor of an exchange between centres, a silylation, an addition to an oxo or a transfer of O.", "In 47 random cases with a rate, most of them small, a separate search from other random starts gave one over ten times higher in 1 (2%), by 300,000 times, and over ten times lower in 2.", "DFT refines only the potential's lowest saddle for a stage, unless that fails. "], "molecules": {"Ir(Me-amd)(CO)2": {"spin": "singlet", "reacting_bonds": ["Ir–N 2.08 Å, order 0.51; summed over that group's 2 donor atoms, 1.02"], "charges_e": ["Ir +0.06"], "dipole_D": 4.9, "symmetry_number": 1}, "HI": {"spin": "singlet", "reacting_bonds": ["H–I 1.61 Å, order 0.99"], "dipole_D": 0.51, "symmetry_number": 1}, "IrI(CO)2": {"spin": "singlet", "reacting_bonds": ["Ir–I 2.52 Å, order 1.04"], "charges_e": ["Ir +0.05"], "dipole_D": 1.13, "symmetry_number": 1}, "HMe-amd": {"spin": "singlet", "reacting_bonds": ["H–N 1.00 Å, order 0.97"], "dipole_D": 2.53, "symmetry_number": 1}}, "reaction_enthalpy_at_298_K_kJ_mol": {"ωB97M-V": 47.7, "PW6B95-D3(BJ)": 40.7, "PBE0-D3(BJ)": 42.3, "r²SCAN-D4": 43.4, "range": "7.0 kJ/mol, 16% of their mean size", "signs": "agree"}, "of_which_zero_point_kJ_mol": 13.8, "reaction_entropy_at_298_K_J_mol_K": 45.5, "ωB97M-V_reaction_free_energy_at_1_bar_kJ_mol": {"100 °C": 29.8, "200 °C": 24.0, "300 °C": 18.2, "400 °C": 12.3}, "paths": [{"whole_spin": "singlet", "tries": 216, "path": "The lowest that one search found. A lower one may exist.", "another_search": "Those tries were in two searches, of which the other gave a fall through the same pass as a saddle here, and so only a ceiling on this rate.", "stages": [{"imaginary_mode_cm-1": "97i", "enthalpy_over_the_free_reactants_at_298_K_kJ_mol": {"ωB97M-V": -21.5, "PW6B95-D3(BJ)": -20.6, "PBE0-D3(BJ)": -32.6, "r²SCAN-D4": -32.6, "range": "12.0 kJ/mol, 45% of their mean size", "signs": "agree"}, "of_which_zero_point_kJ_mol": 4.6, "entropy_at_298_K_J_mol_K": -152.6, "parting": ["Ir–N 2.09 Å, order 0.50; summed over that group's 2 donor atoms, 0.98", "H–I 1.70 Å, order 0.84"], "forming": ["Ir–I 4.30 Å, order 0.00", "H–N 1.62 Å, order 0.11"], "charge_on_the_first_reactants_atoms_e": 0.18, "structure_Å": "Ir 0.00 0.00 0.00; C -1.71 -1.40 2.45; H -1.67 -1.44 3.55; H -1.72 -2.43 2.05; H -2.65 -0.91 2.16; N -0.60 -0.65 1.89; C 0.53 -0.36 2.47; C 0.99 -0.74 3.84; H 1.93 -1.30 3.77; H 0.25 -1.35 4.37; H 1.19 0.18 4.41; N 1.26 0.43 1.63; C 2.70 0.55 1.76; H 3.05 1.32 1.05; H 2.99 0.88 2.77; H 3.23 -0.39 1.53; C -1.36 -0.57 -1.13; O -2.21 -0.96 -1.79; C 0.91 0.74 -1.44; O 1.50 1.21 -2.30; I 0.27 3.45 2.55; H 0.74 1.91 2.00"}], "lowest_complexes_found": [{"what": "the products' complex", "enthalpy_over_the_free_reactants_at_298_K_kJ_mol": {"ωB97M-V": -157.1, "PW6B95-D3(BJ)": -153.2, "PBE0-D3(BJ)": -159.9, "r²SCAN-D4": -152.8, "range": "7.1 kJ/mol, 5% of their mean size", "signs": "agree"}, "entropy_at_298_K_J_mol_K": -147.0, "parting": ["Ir–N 2.11 Å, order 0.47", "H–I 3.32 Å, order 0.00"], "forming": ["Ir–I 2.63 Å, order 0.76", "H–N 1.01 Å, order 0.93"], "charge_on_the_first_reactants_atoms_e": 0.17}, {"what": "the reactants' complex", "enthalpy_over_the_free_reactants_at_298_K_kJ_mol": {"ωB97M-V": -34.8, "PW6B95-D3(BJ)": -43.0, "PBE0-D3(BJ)": -54.6, "r²SCAN-D4": -61.3, "range": "26.5 kJ/mol, 55% of their mean size", "signs": "agree"}, "entropy_at_298_K_J_mol_K": -151.8, "parting": ["Ir–N 2.08 Å, order 0.55; summed over that group's 2 donor atoms, 1.09", "H–I 1.75 Å, order 0.68"], "forming": ["Ir–I 3.56 Å, order 0.18", "H–N 2.76 Å, order 0.00"], "other_bonds_between_the_two": ["Ir–H 1.86 Å, order 0.33"], "charge_on_the_first_reactants_atoms_e": 0.19}]}], "rates": {"°C": [100, 200, 300, 400], "log10_rate_constant_cm3_per_molecule_and_s": {"ωB97M-V": [-13.8, -12.4, -12.2, -12.4], "PW6B95-D3(BJ)": [-12.8, -12.1, -12.3, -12.4], "PBE0-D3(BJ)": [-13.0, -11.6, -11.3, -11.5], "r²SCAN-D4": [-13.2, -11.8, -11.3, -11.5], "range": [1.0, 0.8, 1.0, 0.9]}, "ωB97M-V_log10_chance_per_collision": [-4.1, -2.8, -2.7, -2.8], "ωB97M-V_limited_at_300_°C_by": "a saddle", "ωB97M-V_tunnelling_factor_at_the_highest_saddle": [1.0, 1.0, 1.0, 1.0]}, "doubts": ["Some of these results are doubtful; see the notes after them."], "notes_on_the_results": {"doubts": ["Its highest saddle lies below the free reactants in electronic energy, where transition-state theory overstates the rate. No barrier was sought on the way into the complex before it.", "At 100 °C and 1 bar a complex's free energy in ωB97M-V is 102 kJ/mol under both the free reactants' and the products'. So once collisions have cooled it the pair can be held there, and the products may come far more slowly than this rate, which counts only free reactants."]}, "run_times": ["search over shapes, conformers and spins, with the learned potential OrbMol-v2, 4 runs (2 to 20 atoms): 7 to 117 s each on 4 vCPUs (AMD EPYC, Intel Xeon).", "ωB97X-D3(BJ) relaxations and vibrations, and single points in four functionals, in PySCF, 2 runs (6 to 20 atoms): 1,633 to 2,070 s each on 16 vCPUs (AMD EPYC).", "ωB97X-D3(BJ) relaxations and vibrations, and single points in four functionals, in PySCF (2 atoms): 11 s on 4 vCPUs (AMD EPYC).", "ωB97X-D3(BJ) relaxations and vibrations, and single points in four functionals, in PySCF (16 atoms): 518 s on 8 vCPUs (Intel Xeon).", "search for a reaction's path, with the learned potential OrbMol-v2, 2 runs (22 atoms): 857 to 1,455 s each on 16 vCPUs (AMD EPYC, Intel Xeon).", "ωB97X-D3(BJ) saddle search and vibrations, and single points in four functionals, in PySCF (22 atoms): 2,378 s on 16 vCPUs (AMD EPYC).", "ωB97X-D3(BJ) relaxation of a complex, its vibrations, and single points in four functionals, in PySCF, 4 runs (22 atoms): 2,085 to 3,497 s each on 16 vCPUs (AMD EPYC).", "ωB97X-D3(BJ) single points along a path, in PySCF (22 atoms): 1,205 s on 16 vCPUs (AMD EPYC)."]}